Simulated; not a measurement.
{"property": "segregation of a dopant, solute or vacancy to a planar fault", "host": "InP", "host_structure": "zinc-blende", "fault": "coherent twin boundary on (1 1 1)", "guest": "Te on a site of P, at a charge of +1", "series": ["Guests on sites of P at the coherent twin boundary on (1 1 1) in zinc-blende InP"], "definition": "A segregation energy is that of the cell with the guest at a site, less that with it at the reference, 8.2 Å from the fault's middle. A negative one means that the fault binds the guest. The twin is a rotated one, which keeps the crystal's polarity. The cell has a uniform background of opposite charge, and no free carriers. The record is for this charge alone, which needn't be the stable one. The fault is polar: in r²SCAN an electron's potential energy steps by +0.015 eV across it, as the height rises towards the cation face. So a positive guest lies 0.015 eV higher anywhere below the fault, until free carriers screen the step. Its energies are shifted to count from the crystal on the other side, with the repeated cell's own field taken out. Every method takes r²SCAN's step, so they agree more than they otherwise would. ", "method": "r²SCAN in VASP 6.6.1, with plane waves and PAW, in a fixed periodic cell of 240 sites, in which the faults lie 17 Å apart and the guest 14.6 Å from its images. The learned potential PET-MAD, which knows no charge, relaxed 20 starts, with the guest or its neighbours pushed off each site. r²SCAN relaxed every atom, from each ideal site, shaken and without symmetry. It took the PAW files P, In and Te_GW, and our own optimiser moved the atoms. Any Bader charges are critic2's, on VASP's grid, and any moments are within the PAW spheres. The plane waves had a cutoff of 350 eV, with Gaussian smearing of 0.01 eV, and energies are taken to zero width. The k-mesh was 2×2×1, shifted off Γ. Each final structure was run with and without spin, unless it had closed shells and a gap of over 0.4 eV, and the lower state kept. HSE06 and PBEsol repeated the main sites as single points on r²SCAN's structures, at 350 and 350 eV. The structures were scaled by 0.998 for PBEsol, which brings the pure host to that functional's own volume. HSE06 began from r²SCAN's spin, at the one k-point (¼, ¼, ¼) and with a coarser grid for the orbitals, and its energies add r²SCAN's change from those to its own mesh and grid. There is no spin–orbit coupling, and no vibration or temperature. Neighbours are listed out to 3.14 Å, or to 1.22 times the nearest one's distance if that is more. The clean fault's and the perfect crystal's values are from smaller cells, with their own meshes and cutoffs. VASP's warning BRMIX is harmless where it comes from starting a charged cell with neutral atoms' densities.", "known_errors": "No segregation energy has been checked against a measurement. Wider or longer cells moved ten guests' energies by 0.003 eV (3%) on average, and at most by 0.019. A search with about three times the starts, and harder shakes, changed one of 32 cases drawn at random by over 0.01 eV: an interstitial H, by 0.08. None of those guests had a lone pair. Any checks and tests that are quoted were made in another program, our DFT code, on like cells. On 33 cases in semiconductors, the two programs' segregation energies differed on average by 0.005 eV (2%) in r²SCAN and 0.004 (2%) in HSE06, and at most by 0.04 of 1.5 eV.", "segregation_energy_on_the_site_nearest_the_fault's_middle_eV": {"r2SCAN": -0.007, "HSE06": -0.004, "PBEsol": -0.007}, "agreement": "Every method is within 0.01 of zero.", "sites": [{"height_ang": 1.29, "segregation_energy_eV": {"r2SCAN": -0.007, "HSE06": -0.004, "PBEsol": -0.007}, "r2SCAN": {"without_the_guest": {"stacking": "hexagonal", "neighbours_ang": "3 In at 2.574, 1 In at 2.582"}, "neighbours_ang": "3 In at 2.866, 1 In at 2.879", "move_off_the_site_ang": 0.01, "bader_charge_e": -0.6, "gap_on_a_mesh_that_misses_the_band_edges_eV": 1.62}}, {"height_ang": -2.15, "segregation_energy_eV": {"r2SCAN": 0.01, "HSE06": 0.012, "PBEsol": 0.009}, "r2SCAN": {"without_the_guest": {"stacking": "cubic", "neighbours_ang": "4 In at 2.576"}, "neighbours_ang": "3 In at 2.868, 1 In at 2.872", "move_off_the_site_ang": 0.01, "bader_charge_e": -0.6, "gap_on_a_mesh_that_misses_the_band_edges_eV": 1.61}}, {"height_ang": 4.72, "segregation_energy_eV": {"r2SCAN": -0.004}, "r2SCAN": {"without_the_guest": {"stacking": "cubic", "neighbours_ang": "4 In at 2.575"}, "neighbours_ang": "3 In at 2.865, 1 In at 2.876", "move_off_the_site_ang": 0.01, "bader_charge_e": -0.6, "gap_on_a_mesh_that_misses_the_band_edges_eV": 1.62}}, {"height_ang": -5.59, "segregation_energy_eV": {"r2SCAN": 0.015}, "r2SCAN": {"without_the_guest": {"stacking": "cubic", "neighbours_ang": "4 In at 2.575"}, "neighbours_ang": "3 In at 2.866, 1 In at 2.874", "move_off_the_site_ang": 0.01, "bader_charge_e": -0.6, "gap_on_a_mesh_that_misses_the_band_edges_eV": 1.62}}, {"height_ang": 8.15, "role": "the reference", "stands_at_eV": 0.0, "r2SCAN": {"without_the_guest": {"stacking": "cubic", "neighbours_ang": "4 In at 2.575"}, "neighbours_ang": "3 In at 2.865, 1 In at 2.874", "move_off_the_site_ang": 0.01, "bader_charge_e": -0.6, "gap_on_a_mesh_that_misses_the_band_edges_eV": 1.62}}], "clean_fault_r2SCAN": {"energy_mJ_per_m2": 8.3, "expansion_along_the_normal_ang": 0.007, "volume_for_each_site_ang3": 26.29}, "perfect_crystal_r2SCAN": {"space_group": "F-43m (216)", "unstrained_cell_to_which_the_indices_refer": {"a_ang": 5.946, "b_ang": 5.946, "c_ang": 5.946, "alpha": 90.0, "beta": 90.0, "gamma": 90.0}, "bulk_modulus_at_fixed_shape_and_sites_GPa": 70, "unstrained_gap_on_its_own_denser_mesh_eV": 0.94}, "structures_r2SCAN": {"about": "The atoms are those nearest the guest, in Å from it, with z along the fault's normal.", "cell_ang": [[12.614, -7.283, 0.0], [0.0, 14.566, 0.0], [0.0, 0.0, 34.347]], "at_a_height_of_1.29_ang": ["Te 0.000 0.000 0.000", "In 2.336 1.349 0.966", "In -2.337 1.350 0.965", "In 0.000 -2.699 0.966", "In 0.001 0.001 -2.879", "P 2.118 3.690 -0.005", "P 4.255 -0.010 -0.005", "P -2.136 -3.680 -0.005", "P 2.137 -3.680 -0.005", "P -4.255 -0.010 -0.005", "P -2.118 3.691 -0.005", "P 2.117 1.223 3.496", "P -0.001 -2.447 3.496", "P -2.120 1.223 3.495", "P 2.140 1.236 -3.486", "P 0.001 -2.470 -3.486", "P -2.139 1.236 -3.486"], "at_the_reference": ["Te 0.000 0.000 0.000", "In 2.335 1.348 0.968", "In -2.336 1.348 0.969", "In 0.000 -2.697 0.969", "In 0.000 0.000 -2.874", "P 2.118 3.691 -0.004", "P 4.255 -0.011 -0.004", "P -2.136 -3.679 -0.004", "P 2.137 -3.679 -0.004", "P -4.255 -0.012 -0.005", "P -2.118 3.690 -0.004", "P 2.141 -1.237 -3.471", "P -0.001 2.473 -3.471", "P -2.142 -1.237 -3.471", "P 0.001 -2.446 3.500", "P -2.118 1.224 3.500", "P 2.120 1.224 3.500"]}, "run_times": ["r²SCAN relaxation of the perfect crystal, in VASP (2 atoms): 128 s on 16 vCPUs (AMD EPYC).", "r²SCAN relaxation of a fault, with single points of it and of the perfect crystal, in VASP, 2 runs (20 to 40 atoms): 197 to 671 s each on 32 vCPUs (AMD EPYC).", "a search of a guest's sites and forms on the learned potential PET-MAD (240 atoms): 75 s on 16 vCPUs (Intel Xeon).", "r²SCAN runs of the wide cell without a guest, in VASP, 2 runs (240 atoms): 901 to 3,933 s each on 32 vCPUs (AMD EPYC).", "r²SCAN relaxation and single point of a guest at one site, in VASP, 5 runs (240 atoms): 2,720 to 3,541 s each on 32 vCPUs (AMD EPYC).", "HSE06 single points on r²SCAN's structures, in VASP, 3 runs (240 atoms): 5,103 to 5,613 s each on 32 vCPUs (AMD EPYC).", "PBEsol search for the perfect crystal's volume, in VASP (2 atoms): 20 s on 16 vCPUs (AMD EPYC).", "PBEsol single points on r²SCAN's structures, in VASP, 3 runs (240 atoms): 461 to 663 s each on 32 vCPUs (AMD EPYC, Intel Xeon)."]}